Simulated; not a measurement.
{"series": "Local modes of N on a site of O paired with another defect, in α-Al₂O₃", "what_changes": "the partner, with the pair's charge", "about": "These values are gathered from the members' own records, and the series may have further members that aren't given here. A pair of members is compared in the methods that have both. The methods disagree on it if two put it in opposite orders, each by more than any stated margin, and it's otherwise too close to tell if one is within that margin. Signs are counted likewise. A percentage is null where the mean size is within the margin. Agreement between methods doesn't show that they're right.", "quantities": [{"quantity": "the harmonic wavenumber of the highest local vibrational mode of the defect's light atoms and their neighbours, in cm⁻¹", "methods_and_checks": ["Plane-wave PAW DFT in VASP, by finite displacements, in cells of 64 to 224 sites. Each method relaxes the defect itself, on one fixed lattice. A mode counts as local only outside the host's phonon bands, so a defect with none may still vibrate faster than one whose mode lies in a gap between them. Another method's value is for the mode that is highest in r²SCAN, though it may not be that method's own highest. It's r²SCAN's value times their ratio, which may be from a smaller cell or fewer k-points. A small v is a vacancy. For modes of heavier atoms, r²SCAN passed a check against 45 measured lines in semiconductors, with none in an oxide. It found no mode for one. Its harmonic values of the rest were 2.0% off on average and 9% at worst, and its changes between defects in one host were 8% off, with the right sign in 269 of the 270 that were over 3%. HSE06 was about 2% off, and PBEsol and RPBE 3 to 4% too low."], "members": [{"member": "N_O–v_Al(+4)", "note": "In r²SCAN it lies 82% above the host's phonon bands. The light atom with the largest share is N (63%), which is nearest to O at 1.20 Å and O at 1.28 Å. Its name may not fit its structure.", "r²SCAN": 1598.0, "HSE06": 1704.0, "PBEsol": 1555.0, "RPBE": 1524.0}, {"member": "N_O–v_Al(-1)", "note": "In r²SCAN it lies 3% above the host's phonon bands, but so near them that the longest longitudinal optical waves, which the cell lacks, may reach it. The light atom with the largest share is N (28%), which is nearest to O at 1.44 Å and Al at 2.00 Å.", "r²SCAN": 905.0, "RPBE": 895.0}, {"member": "N_O–v_Al(-3)", "note": "In r²SCAN it lies 6% above the host's phonon bands, but so near them that the longest longitudinal optical waves, which the cell lacks, may reach it. The light atom with the largest share is N (71%), which is nearest to Al at 1.83 Å and Al at 1.83 Å.", "r²SCAN": 926.0, "HSE06": 922.0, "PBEsol": 915.0, "RPBE": 927.0}, {"member": "N_O–v_O(+1)", "note": "In r²SCAN it lies 6% above the host's phonon bands. The light atom with the largest share is N (72%), which is nearest to Al at 1.84 Å and Al at 1.86 Å.", "r²SCAN": 934.0, "HSE06": 933.0, "PBEsol": 917.0, "RPBE": 930.0}, {"member": "N_O–v_O(+3)", "note": "In r²SCAN it lies 19% above the host's phonon bands. The light atom with the largest share is N (80%), which is nearest to O at 1.56 Å and Al at 1.80 Å.", "r²SCAN": 1040.0, "HSE06": 1039.0, "PBEsol": 1004.0, "RPBE": 1015.0}, {"member": "N_O–v_O(-1)", "note": "In r²SCAN it lies 6% above the host's phonon bands. The light atom with the largest share is N (74%), which is nearest to Al at 1.82 Å and Al at 1.84 Å.", "r²SCAN": 933.0, "HSE06": 929.0, "PBEsol": 915.0, "RPBE": 928.0}, {"member": "N_O–v_O(0)", "note": "In r²SCAN it lies 6% above the host's phonon bands. The light atom with the largest share is N (73%), which is nearest to Al at 1.83 Å and Al at 1.87 Å.", "r²SCAN": 930.0, "HSE06": 929.0, "PBEsol": 912.0, "RPBE": 926.0}, {"member": "C_Al–N_O(-2)", "note": "In r²SCAN it lies 103% above the host's phonon bands. The light atom with the largest share is N (50%), which is nearest to C at 1.22 Å and Al at 1.91 Å.", "r²SCAN": 1780.0, "HSE06": 1853.0, "PBEsol": 1691.0, "RPBE": 1694.0}, {"member": "N_O–N_O(+1)", "note": "In r²SCAN it lies 10% above the host's phonon bands. The light atom with the largest share is N (49%), which is nearest to N at 1.45 Å and Al at 1.92 Å.", "r²SCAN": 966.0, "HSE06": 1053.0, "PBEsol": 989.0, "RPBE": 956.0}, {"member": "N_O–N_O(+2)", "note": "In r²SCAN it lies 54% above the host's phonon bands. The light atom with the largest share is N (50%), which is nearest to N at 1.29 Å and Al at 1.99 Å.", "r²SCAN": 1350.0, "HSE06": 1452.0, "PBEsol": 1346.0, "RPBE": 1311.0}, {"member": "N_O–N_O(0)", "note": "In r²SCAN it lies 3% above the host's phonon bands, but so near them that the longest longitudinal optical waves, which the cell lacks, may reach it. The light atom with the largest share is N (48%), which is nearest to N at 1.71 Å and Al at 1.81 Å.", "r²SCAN": 905.0, "HSE06": 910.0, "PBEsol": 891.0, "RPBE": 898.0}, {"member": "F_O–N_O(0)", "note": "In r²SCAN it lies 7% above the host's phonon bands. The light atom with the largest share is N (73%), which is nearest to Al at 1.83 Å and Al at 1.86 Å.", "r²SCAN": 935.0, "HSE06": 932.0, "PBEsol": 918.0, "RPBE": 930.0}, {"member": "Mg_Al–N_O(+1)", "note": "In r²SCAN it lies 1% above the host's phonon bands, but so near them that the longest longitudinal optical waves, which the cell lacks, may reach it. The light atom with the largest share is N (48%), which is nearest to O at 1.45 Å and Al at 1.92 Å.", "r²SCAN": 889.0, "HSE06": 985.0, "PBEsol": 894.0, "RPBE": 866.0}, {"member": "Mg_Al–N_O(+2)", "note": "In r²SCAN it lies 3% above the host's phonon bands, but so near them that the longest longitudinal optical waves, which the cell lacks, may reach it. The light atom with the largest share is N (58%), which is nearest to O at 1.49 Å and O at 1.50 Å.", "r²SCAN": 907.0, "HSE06": 977.0, "PBEsol": 903.0, "RPBE": 882.0}, {"member": "Mg_Al–N_O(+3)", "note": "In r²SCAN it lies 28% above the host's phonon bands. The light atom with the largest share is N (63%), which is nearest to O at 1.36 Å and O at 1.37 Å.", "r²SCAN": 1122.0, "HSE06": 1201.0, "PBEsol": 1104.0, "RPBE": 1082.0}, {"member": "N_O–Si_Al(+1)", "note": "In r²SCAN no such mode was found."}, {"member": "N_O–Si_Al(-2)", "note": "In r²SCAN it lies 14% above the host's phonon bands. The light atom with the largest share is N (66%), which is nearest to Si at 1.69 Å and Al at 1.88 Å.", "r²SCAN": 997.0, "HSE06": 1001.0, "PBEsol": 974.0, "RPBE": 985.0}, {"member": "N_O–Si_Al(0)", "note": "In r²SCAN it lies 10% above the host's phonon bands. The light atom with the largest share is N (74%), which is nearest to Si at 1.72 Å and Al at 1.86 Å.", "r²SCAN": 968.0, "HSE06": 967.0, "PBEsol": 953.0, "RPBE": 964.0}, {"member": "Cl_O–N_O(0)", "note": "In r²SCAN it lies 6% above the host's phonon bands. The light atom with the largest share is N (72%), which is nearest to Al at 1.83 Å and Al at 1.83 Å.", "r²SCAN": 932.0, "HSE06": 929.0, "PBEsol": 916.0, "RPBE": 929.0}, {"member": "Ca_Al–N_O(0)", "note": "In r²SCAN no such mode was found."}, {"member": "N_O–Cu_i(+1)", "note": "In r²SCAN no such mode was found."}, {"member": "N_O–Cu_i(0)", "note": "In r²SCAN it lies 2% above the host's phonon bands, but so near them that the longest longitudinal optical waves, which the cell lacks, may reach it. The light atom with the largest share is N (62%), which is nearest to Al at 1.85 Å and Al at 1.88 Å.", "r²SCAN": 896.0, "HSE06": 895.0, "PBEsol": 881.0, "RPBE": 892.0}, {"member": "Ga_Al–N_O(+2)", "note": "In r²SCAN no such mode was found."}, {"member": "Ga_Al–N_O(+3)", "note": "In r²SCAN it lies 1% above the host's phonon bands, but so near them that the longest longitudinal optical waves, which the cell lacks, may reach it. The light atom with the largest share is N (56%), which is nearest to O at 1.48 Å and O at 1.51 Å.", "r²SCAN": 890.0, "HSE06": 965.0, "PBEsol": 887.0, "RPBE": 865.0}, {"member": "Ga_Al–N_O(+4)", "note": "In r²SCAN it lies 18% above the host's phonon bands. The light atom with the largest share is N (59%), which is nearest to O at 1.37 Å and O at 1.39 Å.", "r²SCAN": 1035.0, "HSE06": 1139.0, "PBEsol": 1010.0, "RPBE": 981.0}, {"member": "Ga_Al–N_O(-1)", "note": "In r²SCAN it lies 8% above the host's phonon bands. The light atom with the largest share is N (78%), which is nearest to Al at 1.82 Å and Ga at 1.83 Å.", "r²SCAN": 948.0, "HSE06": 946.0, "PBEsol": 931.0, "RPBE": 940.0}, {"member": "Ge_Al–N_O(0)", "note": "In r²SCAN it lies 8% above the host's phonon bands. The light atom with the largest share is N (80%), which is nearest to Ge at 1.79 Å and Al at 1.85 Å.", "r²SCAN": 943.0, "HSE06": 945.0, "PBEsol": 925.0, "RPBE": 934.0}, {"member": "N_O–Y_Al(+1)", "note": "In r²SCAN no such mode was found."}, {"member": "N_O–Zr_Al(-1)", "note": "In r²SCAN it lies 5% above the host's phonon bands, but so near them that the longest longitudinal optical waves, which the cell lacks, may reach it. The light atom with the largest share is N (66%), which is nearest to Al at 1.82 Å and Al at 1.85 Å.", "r²SCAN": 918.0, "HSE06": 920.0, "PBEsol": 901.0, "RPBE": 913.0}, {"member": "N_O–Zr_Al(0)", "note": "In r²SCAN it lies 11% above the host's phonon bands. The light atom with the largest share is N (77%), which is nearest to Al at 1.83 Å and Al at 1.89 Å.", "r²SCAN": 976.0, "HSE06": 978.0, "PBEsol": 955.0, "RPBE": 966.0}, {"member": "Hf_Al–N_O(0)", "note": "In r²SCAN it lies 6% above the host's phonon bands, but so near them that the longest longitudinal optical waves, which the cell lacks, may reach it. The light atom with the largest share is N (65%), which is nearest to Al at 1.84 Å and Al at 1.86 Å. Its form may be metastable in r²SCAN.", "r²SCAN": 926.0, "HSE06": 926.0, "PBEsol": 906.0, "RPBE": 915.0}], "agreement": {"margin": 10.0, "all methods": {"on_each_member's_sign": {"agree": 26, "disagree": 0}, "on_each_pair's_order": {"agree": 235, "disagree": 39, "too_close_to_tell": 51}}, "RPBE against r²SCAN": {"on_each_member's_sign": {"agree": 26, "disagree": 0}, "on_each_pair's_order": {"agree": 279, "disagree": 0, "too_close_to_tell": 46}, "mean_difference": -19.3, "mean_absolute_difference_as_percent_of_the_mean_size": 1.9, "mean_absolute_difference_in_changes_between_members_as_percent_of_their_mean_size": 12.2}, "HSE06 against r²SCAN": {"on_each_member's_sign": {"agree": 25, "disagree": 0}, "on_each_pair's_order": {"agree": 220, "disagree": 35, "too_close_to_tell": 45}, "mean_difference": 31.4, "mean_absolute_difference_as_percent_of_the_mean_size": 3.2, "mean_absolute_difference_in_changes_between_members_as_percent_of_their_mean_size": 24.6}, "PBEsol against r²SCAN": {"on_each_member's_sign": {"agree": 25, "disagree": 0}, "on_each_pair's_order": {"agree": 253, "disagree": 1, "too_close_to_tell": 46}, "mean_difference": -18.0, "mean_absolute_difference_as_percent_of_the_mean_size": 2.0, "mean_absolute_difference_in_changes_between_members_as_percent_of_their_mean_size": 9.6}}}]}